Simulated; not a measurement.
{"property": "segregation of a dopant, solute or vacancy to a planar fault", "host": "AlN", "host_structure": "wurtzite", "fault": "I2 stacking fault on (0 0 0 1)", "guest": "Ti on a site of Al, at a charge of +1", "series": ["Guests on sites of Al at the I2 stacking fault on (0 0 0 1) in wurtzite AlN"], "definition": "A segregation energy is that of the cell with the guest at a site, less that with it at the reference, 12.2 Å from the fault's middle. A negative one means that the fault binds the guest. The cell has a uniform background of opposite charge, and no free carriers. The record is for this charge alone, which needn't be the stable one. The fault is polar: in r²SCAN an electron's potential energy steps by −0.576 eV across it, as the height rises towards the cation face. So a positive guest lies 0.576 eV higher anywhere above the fault, until free carriers screen the step. Its energies are shifted to count from the crystal on the other side, with the repeated cell's own field taken out. Every method takes r²SCAN's step, so they agree more than they otherwise would.", "method": "r²SCAN, with plane waves and PAW, in a fixed periodic cell of 240 sites, in which the faults lie 25 Å apart and the guest 10.8 Å from its images. The learned potential PET-MAD, which knows no charge, relaxed 24 starts, with the guest or its neighbours pushed off each site. r²SCAN relaxed every atom, from each ideal site, shaken and without symmetry. The plane waves faded out smoothly about a cutoff of 510 eV, with Gaussian smearing of 0.01 eV, and energies are taken to zero width. The k-mesh was 2×2×1, shifted off Γ. The DFT code's search for lower electronic states ran on each final structure, and included magnetic ones. HSE06 and PBEsol repeated the main sites as single points on r²SCAN's structures, at 480 and 480 eV. The structures were scaled by 1.002 for PBEsol, which brings the pure host to that functional's own volume. There is no spin–orbit coupling, and no vibration or temperature. Neighbours are listed out to 2.30 Å, or to 1.22 times the nearest one's distance if that is more.", "known_errors": "No segregation energy has been checked against a measurement. Wider or longer cells moved ten guests' energies by 0.003 eV (3%) on average, and at most by 0.019. A search with about three times the starts, and harder shakes, changed one of 32 cases drawn at random by over 0.01 eV: an interstitial H, by 0.08. None of those guests had a lone pair.", "segregation_energy_on_the_site_nearest_the_fault's_middle_eV": {"r2SCAN": 0.332, "HSE06": 0.329, "PBEsol": 0.327}, "agreement": "The methods agree on the sign. They span 0.005, or 2% of their mean size.", "lowest_site_near_the_fault": {"height_ang": -4.71, "segregation_energy_eV": {"r2SCAN": 0.012, "HSE06": 0.01, "PBEsol": 0.02}}, "sites": [{"height_ang": 0.3, "segregation_energy_eV": {"r2SCAN": 0.332, "HSE06": 0.329, "PBEsol": 0.327}, "r2SCAN": {"without_the_guest": {"stacking": "cubic", "neighbours_ang": "3 N at 1.894, 1 N at 1.908", "bader_charge_e": 2.49}, "neighbours_ang": "3 N at 1.916, 1 N at 1.932", "move_off_the_site_ang": 0.02, "bader_charge_e": 2.04, "gap_on_a_mesh_that_misses_the_band_edges_eV": 3.47}}, {"height_ang": -2.22, "segregation_energy_eV": {"r2SCAN": 0.062, "HSE06": 0.065, "PBEsol": 0.072}, "r2SCAN": {"without_the_guest": {"stacking": "cubic", "neighbours_ang": "3 N at 1.890, 1 N at 1.909", "bader_charge_e": 2.5}, "neighbours_ang": "3 N at 1.915, 1 N at 1.941", "move_off_the_site_ang": 0.05, "bader_charge_e": 2.05, "gap_on_a_mesh_that_misses_the_band_edges_eV": 3.65}}, {"height_ang": 2.81, "segregation_energy_eV": {"r2SCAN": 0.574}, "r2SCAN": {"without_the_guest": {"stacking": "hexagonal", "neighbours_ang": "4 N at 1.894", "bader_charge_e": 2.5}, "neighbours_ang": "4 N at 1.917", "move_off_the_site_ang": 0.01, "bader_charge_e": 2.04, "gap_on_a_mesh_that_misses_the_band_edges_eV": 3.25}}, {"height_ang": -4.71, "segregation_energy_eV": {"r2SCAN": 0.012, "HSE06": 0.01, "PBEsol": 0.02}, "r2SCAN": {"without_the_guest": {"stacking": "hexagonal", "neighbours_ang": "3 N at 1.890, 1 N at 1.896", "bader_charge_e": 2.5}, "neighbours_ang": "3 N at 1.917, 1 N at 1.924", "move_off_the_site_ang": 0.05, "bader_charge_e": 2.05, "gap_on_a_mesh_that_misses_the_band_edges_eV": 3.7}}, {"height_ang": 10.29, "segregation_energy_eV": {"r2SCAN": 0.576}, "r2SCAN": {"without_the_guest": {"stacking": "hexagonal", "neighbours_ang": "3 N at 1.890, 1 N at 1.896", "bader_charge_e": 2.5}, "neighbours_ang": "3 N at 1.917, 1 N at 1.922", "move_off_the_site_ang": 0.05, "bader_charge_e": 2.05, "gap_on_a_mesh_that_misses_the_band_edges_eV": 3.34}}, {"height_ang": -12.18, "role": "the reference", "stands_at_eV": 0.0, "r2SCAN": {"without_the_guest": {"stacking": "hexagonal", "neighbours_ang": "3 N at 1.890, 1 N at 1.896", "bader_charge_e": 2.5}, "neighbours_ang": "3 N at 1.917, 1 N at 1.922", "move_off_the_site_ang": 0.05, "bader_charge_e": 2.05, "gap_on_a_mesh_that_misses_the_band_edges_eV": 3.44}}], "clean_fault_r2SCAN": {"energy_mJ_per_m2": 210, "expansion_along_the_normal_ang": 0.069, "volume_for_each_site_ang3": 10.44}, "perfect_crystal_r2SCAN": {"space_group": "P6_3mc (186)", "unstrained_cell_to_which_the_indices_refer": {"a_ang": 3.107, "b_ang": 3.107, "c_ang": 4.979, "alpha": 90.0, "beta": 90.0, "gamma": 120.0}, "bulk_modulus_at_fixed_shape_and_sites_GPa": 211, "unstrained_gap_eV": 4.91}, "structures_r2SCAN": {"about": "The atoms are those nearest the guest, in Å from it, with z along the fault's normal.", "cell_ang": [[9.321, -5.382, 0.0], [0.0, 10.763, 0.0], [-1.554, -0.897, 24.964]], "at_a_height_of_0.3_ang": ["Ti 0.000 0.000 0.000", "N -1.573 -0.908 -0.611", "N 0.000 1.816 -0.611", "N 1.573 -0.908 -0.611", "N 0.000 0.000 1.932", "Al -1.562 -0.902 -2.562", "Al 0.000 1.803 -2.562", "Al 1.562 -0.902 -2.562", "Al 1.581 0.913 2.547", "Al 0.000 -1.826 2.547", "Al -1.581 0.913 2.547", "Al 1.582 2.715 0.016", "Al 3.142 0.013 0.016", "Al -1.560 -2.727 0.016", "Al 1.560 -2.727 0.016", "Al -3.142 0.013 0.016", "Al -1.582 2.715 0.016"], "at_the_reference": ["Ti 0.000 0.000 0.000", "N -1.587 -0.916 -0.566", "N 1.587 -0.916 -0.566", "N 0.000 1.832 -0.566", "N 0.000 0.000 1.922", "N 0.000 0.000 -3.017", "Al -1.570 -0.907 -2.494", "Al 1.570 -0.907 -2.494", "Al 0.000 1.813 -2.494", "Al -1.581 -0.913 2.551", "Al 1.581 -0.913 2.551", "Al 0.000 1.825 2.551", "Al 1.582 2.718 0.049", "Al 3.145 0.011 0.049", "Al 1.563 -2.729 0.049", "Al -1.582 2.718 0.049", "Al -1.563 -2.729 0.049", "Al -3.145 0.011 0.049"]}, "run_times": ["r²SCAN relaxation of the perfect crystal, in the DFT code (4 atoms): 10 s on 8 vCPUs (AMD EPYC).", "r²SCAN relaxation of a fault, with single points of it and of the perfect crystal, in the DFT code, 2 runs (20 to 40 atoms): 39 to 118 s each on 16 vCPUs (AMD EPYC).", "a search of a guest's sites and forms on the learned potential PET-MAD (240 atoms): 127 s on 16 vCPUs (AMD EPYC).", "r²SCAN runs of the wide cell without a guest, in the DFT code, 2 runs (240 atoms): 11 to 79 s each on 16 vCPUs (AMD EPYC).", "r²SCAN relaxation and single point of a guest at one site, in the DFT code, 6 runs (240 atoms): 182 to 293 s each on 16 vCPUs (AMD EPYC).", "HSE06 single points on r²SCAN's structures, in the DFT code (240 atoms): 68 s on one H200.", "PBEsol search for the perfect crystal's volume, in the DFT code (4 atoms): 4 s on 8 vCPUs (AMD EPYC).", "PBEsol single points on r²SCAN's structures, in the DFT code, 4 runs (240 atoms): 55 to 63 s each on 16 vCPUs (AMD EPYC)."]}